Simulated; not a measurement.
{"formula": "GeAs2O7", "space_group": "P-1", "property": "lattice thermal conductivity", "of": {"temperature_K": 600}, "method": {"name": "the phonons' Boltzmann equation with three-phonon, four-phonon and isotope scattering, and wave-like tunnelling between branches, on forces from r²SCAN", "program": "The DFT code, phono3py 4.13 and FourPhonon 1.3, with our own scripts for the force constants", "known_error": "In our test of r²SCAN near 300 K on 44 crystals that are bonded in three dimensions, it lay typically 13% above single crystals' measured values and 50% above polycrystals', and one in ten was off by a factor of 2."}, "notes": ["The crystal is taken as perfectly ordered, and any mixing of its elements on one kind of site, as in a solid solution, would usually lower the conductivity, and greatly if their masses differ widely.", "The conductivity is a mean over directions, for the perfect lattice as it is at 0 K, whether or not that survives to this temperature.", "The force constants were fitted to the forces in 142 randomly displaced supercells, with Born charges found by perturbation theory with r²SCAN.", "The strongest bonds set the cubic forces' share, which says little of a loosely held atom.", "The carriers' medians are weighted by the heat that each mode carries, and that of the free path needn't be the product of the other two. These medians follow whichever modes still carry the heat, so more scattering can raise them.", "The carriers' speed along a direction is only its part that way, and the figures that name no direction are of the mean.", "Branches are counted from the lowest at each wavevector.", "The phonons' mesh has 315 wavevectors, and a listed mode's share of the heat is that of all its equivalent wavevectors together. The modes nearest Γ also stand for the longer waves that the mesh misses, so their shares, and those of the lowest frequencies, depend on the mesh. The four-phonon rates are sampled at random, so the lifetime and share of a mode that is scattered mostly that way can be far off.", "Tunnelling between branches is in the conductivity, and is left out of the shares of the heat and of the medians.", "An element's sites are numbered in the order in which the structure lists them.", "Wavevectors q are in the reciprocal axes of the conventional cell.", "The remaining notes are on the crystal's structure and ground state.", "The gap in r²SCAN is typically 20 to 30% too narrow, by our tests."], "structure": {"cell": {"a": 4.831, "b": 7.012, "c": 7.926, "alpha": 90.84, "beta": 92.68, "gamma": 104.26}, "sites": [["Ge", "1a", 0, 0, 0], ["Ge", "1h", 0.5, 0.5, 0.5], ["As", "2i", 0.0267, 0.6346, 0.2589], ["As", "2i", 0.3987, 0.7642, 0.8084], ["O", "2i", 0.1426, 0.8384, 0.1498], ["O", "2i", 0.1501, 0.3387, 0.5699], ["O", "2i", 0.1949, 0.5398, 0.8786], ["O", "2i", 0.2091, 0.9326, 0.822], ["O", "2i", 0.311, 0.2088, 0.0619], ["O", "2i", 0.3205, 0.5535, 0.2997], ["O", "2i", 0.4425, 0.7309, 0.6022]], "relaxed_in": "r²SCAN", "starting_structure": "a guess, made by putting other elements into another crystal's structure, and relaxing or resizing it with learned potentials"}, "values": {"conductivity_W_per_m_K": 3.3, "conductivity_by_axis_W_per_m_K": {"a": 4.4, "b": 3.1, "c": 2.7}, "principal_conductivities_W_per_m_K": [2.3, 3.1, 4.6], "isotopically_pure_conductivity_W_per_m_K": 3.3, "conductivity_in_100_nm_grains_W_per_m_K": 2.8, "conductivity_by_axis_within_one_100_nm_grain_W_per_m_K": {"a": 3.7, "b": 2.6, "c": 2.3}, "frequency_below_which_heat_is_carried_in_100_nm_grains_cm-1": {"50%": 78, "90%": 256}, "percent_of_heat_by_the_lowest_three_branches_in_100_nm_grains": 59, "lattice_thermal_diffusivity_mm2_per_s": 1.2, "isochoric_heat_capacity_MJ_per_m3_K": 2.83, "heat_carriers": {"median_free_path_nm": 15, "median_speed_km_per_s": 3.1, "median_lifetime_ps": 4.7, "percent_of_heat_capacity_that_carries_half_the_heat": 0.9}, "heat_carriers_along_the_best_direction": {"median_speed_km_per_s": 2.7, "median_lifetime_ps": 5.1, "percent_of_heat_capacity_that_carries_half_the_heat": 0.62}, "heat_carriers_along_the_worst_direction": {"median_speed_km_per_s": 1.7, "median_lifetime_ps": 5.3, "percent_of_heat_capacity_that_carries_half_the_heat": 0.49}, "frequency_below_which_heat_is_carried_cm-1": {"50%": 64, "90%": 218}, "percent_of_heat_by_frequency_cm-1": {"0 to 50": 35, "50 to 100": 33, "100 to 150": 14, "150 to 200": 6, "200 to 250": 3, "250 to 300": 3, "300 to 350": 2, "over 350": 4}, "percent_of_heat_by_branch": {"1": 21, "2": 27, "3": 19, "4": 3, "5": 3, "6": 3, "7 to 60": 25}, "modes_that_carry_the_most_heat": [{"branch": 3, "at": "q = (1/9, 0, 0)", "equivalent_wavevectors": 2, "frequency_cm-1": 48, "speed_km_per_s": 6.0, "lifetime_ps": 18, "percent_of_heat": 4.3}, {"branch": 2, "at": "q = (0, 0, 1/5)", "equivalent_wavevectors": 2, "frequency_cm-1": 31, "speed_km_per_s": 4.6, "lifetime_ps": 20, "percent_of_heat": 3.1}, {"branch": 3, "at": "q = (0, 0, 1/5)", "equivalent_wavevectors": 2, "frequency_cm-1": 42, "speed_km_per_s": 5.8, "lifetime_ps": 12, "percent_of_heat": 3.0}, {"branch": 2, "at": "q = (1/9, −1/7, 0)", "equivalent_wavevectors": 2, "frequency_cm-1": 37, "speed_km_per_s": 4.1, "lifetime_ps": 16, "percent_of_heat": 1.8}, {"branch": 1, "at": "q = (1/9, 0, −1/5)", "equivalent_wavevectors": 2, "frequency_cm-1": 34, "speed_km_per_s": 3.6, "lifetime_ps": 20, "percent_of_heat": 1.6}, {"branch": 2, "at": "q = (0, 1/7, 0)", "equivalent_wavevectors": 2, "frequency_cm-1": 27, "speed_km_per_s": 4.1, "lifetime_ps": 17, "percent_of_heat": 1.6}, {"branch": 2, "at": "q = (1/9, 0, 0)", "equivalent_wavevectors": 2, "frequency_cm-1": 26, "speed_km_per_s": 3.5, "lifetime_ps": 17, "percent_of_heat": 1.5}, {"branch": 3, "at": "q = (1/9, −1/7, 0)", "equivalent_wavevectors": 2, "frequency_cm-1": 55, "speed_km_per_s": 5.7, "lifetime_ps": 6.2, "percent_of_heat": 1.3}], "heat_capacity_weighted_anharmonic_linewidth_percent_of_frequency": 3.5, "cubic_forces_at_classical_thermal_displacements_percent_of_harmonic": 20, "four_phonon_percent_of_heat_carrying_phonons_scattering": 24, "tunnelling_percent_of_conductivity": 17}, "ground_state": {"method": "r²SCAN", "program": "dft", "energy_above_hull_meV_per_atom": 0, "magnetic_order": "none"}, "notes_on_the_results": {"notes": ["The direction of the lowest principal value lies 44° from the normal to a and c.", "The conductivity would be 34% higher without four-phonon scattering, and 1% lower in the relaxation-time approximation.", "Our own correction for the longest sound waves, which phono3py's mesh samples poorly, gives 12% of the conductivity.", "The grains' walls are taken to scatter every phonon. The conductivity in grains includes 0.58 W/(m K) of tunnelling, which was calculated again with the walls' scattering added to the modes' widths. The values by axis within one grain include tunnelling.", "Tunnelling isn't calculated again for the mean values without four-phonon scattering and with one isotope of each element, but is held at 0.58 W/(m K).", "By the fitted force constants, the lowest optical mode at Γ is 79 cm⁻¹, with 73% of its kinetic energy on O (32% on O4 and 31% on O5) and 27% on As (19% on As2); and the lowest mode of the waves that double the cell, at q = (0, 1/2, 1/2), is 36 cm⁻¹, with 39% of its kinetic energy on O, 31% on As (19% on As2 and 11% on As1) and 30% on Ge (18% on Ge2 and 12% on Ge1). Under 40 cm⁻¹ the fit can be off by tens of cm⁻¹, and can hide a weak instability. A mode can be low because its atoms are heavy, so these shares needn't show which atom is held most loosely.", "A separate calculation of its harmonic spectrum, by frozen waves, found no imaginary mode at its own wavevectors."]}, "run_times": {"this_property": ["Drawing of randomly displaced supercells: 3 s on 4 vCPUs (AMD EPYC).", "r²SCAN single point, 130 runs: from 6 s (100 atoms, 2 k-points) to 25 s (100 atoms, 2×2×2 k-mesh) on 16 vCPUs (AMD EPYC), summing to 23 min.", "r²SCAN single point, 16 runs (60 atoms, 4 k-points): 13 to 18 s each on 4 vCPUs (AMD EPYC), summing to 4.1 min.", "r²SCAN DFPT permittivity and Born charges with their ground state (20 atoms, 40 k-points, further k-points of its own for the field's response): 23 s on 16 vCPUs (AMD EPYC).", "phono3py and FourPhonon, phonon Boltzmann transport with three-phonon scattering and randomly sampled four-phonon processes, after a fit of force constants to given forces (20 atoms, 315 three-phonon q-points): 22 min on 16 vCPUs (AMD EPYC).", "Together these used 12 vCPU-hours."]}}